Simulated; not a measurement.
{"formula": "FrLiAt2", "space_group": "P4/nmm", "property": "orbital make-up of the electronic states", "method": {"name": "r²SCAN+rVV10, with Löwdin's projections of the states", "program": "our DFT code", "known_error": "In our tests on 61 crystals, our DFT code and VASP agreed within 0.05 eV on a centre and 1 point on a share nine times in ten, but another choice of orbitals often changes a share by 10 to 60% of itself, and typically moves a centre by 0.1 eV, or by 0.3 for an early metal's d and 0.7 for a metal's p."}, "notes": ["Our DFT code projects the states on free atoms' orbitals, made orthogonal by Löwdin's method, and our own script averages over energy, so counts and shares are approximate.", "A shell's centre is the mean energy of the middle 80% of its filled states, over all its element's atoms, and its marks are the means around their 10% and 90% points. Its count includes its share of the bonds, so a formally empty shell has one too.", "Energies are from the valence-band top, and states are counted down to −17 eV. A shell may have gaps between its marks, so its centre is a mean and needn't be a level. Weight in a distant band can pull a mark far out, and the centre too.", "The shares of the highest filled and the lowest empty state are means over any states that are degenerate with them. Those within 0.3 eV can differ, since a flatter band nearby can outweigh that state.", "These states are calculated without spin–orbit coupling, which would split At 6p.", "The remaining notes are on the crystal's structure and ground state.", "Nearly all the compounds of At and Fr from which the hull is built are copies of like elements' compounds, so a missing competing phase is likelier than usual.", "Spin–orbit coupling, left out unless a result names it, is strong in At. In our r²SCAN tests it raised four astatides' formation energies by 0.2 eV per At atom, lowered KAtF₄'s by as much, and narrowed the astatides' gaps by up to 0.9 eV.", "The gap in r²SCAN+rVV10 is typically 20 to 30% too narrow, by our tests.", "With spin–orbit coupling a gap in r²SCAN+rVV10 is usually too narrow, so it needn't be nearer the real one than the gap without."], "caution": "Some of these results are doubtful; see the notes after them.", "values": {"filled_shells": {"At 6p": {"electrons_per_atom": 5.7, "centre_eV": -1.3, "lower_mark_eV": -2.6, "upper_mark_eV": -0.6}}, "shares_within_0.3_eV_of_the_valence_band_top_percent": {"At 6p": 99, "the rest": 1}, "shares_within_0.3_eV_of_the_conduction_band_bottom_percent": {"At 6p": 3, "the rest": 97}, "shares_of_the_highest_filled_state_percent": {"At 6p": 100}, "shares_of_the_lowest_empty_state_percent": {"the rest": 100}}, "structure": {"origin_choice": 2, "cell": {"a": 5.745, "c": 10.852}, "sites": [["Fr", "2c", 0.25, 0.25, 0.2912], ["Li", "2c", 0.25, 0.25, 0.9111], ["At", "2a", 0.75, 0.25, 0], ["At", "2c", 0.25, 0.25, 0.654]], "relaxed_in": "r²SCAN+rVV10", "starting_structure": "a guess, made by putting other elements into another crystal's structure, with its cell estimated from like compounds, by learned potentials and a fit to DFT's volumes"}, "ground_state": {"method": "r²SCAN+rVV10", "program": "our DFT code", "energy_above_hull_meV_per_atom": 10, "magnetic_order": "none"}, "notes_on_the_results": {"notes": ["The rest of the states lies in shells that aren't named, such as most elements' outer s, or in no orbital, as between the atoms. At the conduction-band bottom it is so large that the named shells are a poor description. Most metals' empty p shells aren't projected on, so their neighbours' counts and shares take in part of that weight."]}, "run_times": {"this_property": ["Our DFT code, r²SCAN+rVV10 single point with density of states (8 atoms, 75 k-points, 500-point k-mesh for the density of states): 30 s on 16 vCPUs (Intel Xeon)."]}}